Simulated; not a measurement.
{"material": "Fm-3m Pt(111) on C2/m As₂Te₃(100)", "family": "metals on semiconductors and insulators", "design": {"substrate": "As2Te3", "film": "Pt", "fit": 1}, "method": "One abrupt interface between two stoichiometric slabs in vacuum, at 0 K, with the film strained to the substrate. Indices are on the axes of each space group's standard setting. Each crystal was relaxed beforehand in r²SCAN+rVV10 in VASP. The learned potential PET-MAD ranked its faces and endings, and with D3 chose the arrangement, and but for magnetic metals and some other magnets set the film's thinning and inner displacements and each slab's far face, which DFT holds as they are. r²SCAN+rVV10 in our DFT code (PAW, 480 eV, dipole correction) relaxed up to 6 Å on each side of the interface, and the same atoms of each slab alone, for up to three pairs of endings. The values are those of the pair with the highest work of separation less the cost of its two cuts, which is the potential's less what the bare slabs gain in DFT. Band edges are those of the unstrained bulk crystals in HSE06, plus any spin–orbit shift from r²SCAN in VASP, lined up by the atoms' potentials in each slab's middle, and followed to the interface along any field there.", "check_against_measurements": {"summary": "The barriers were compared with published measurements on 249 pairs, whatever face was measured and with a pair's two barriers related by its measured gap, and were 0.45 eV off for electrons and 0.53 for holes (root mean square), with the largest misses on wide gaps. Their differences between two substrates under one metal beat predicting none, though for electrons only narrowly without the gaps of over 5 eV, but those between two metals on one substrate didn't: they were 0.44 eV off against 0.38, though 70% of those measured at 0.2 eV or more had the right sign. The works were compared with those of 62 pairs, mostly from liquid drops on ceramics or glass and then raised by 28% (the median by which the solid metals' calculated surface energies exceed their liquids' measured surface tensions), and were 0.76 J/m² too high on average, most of all on nitrides, SiC and diamond, and their differences were worse than predicting none (1.04 against 0.54 J/m²). The dipole is unchecked. Where two metals' barriers were calculated to differ by 0.65 eV or more, the measured difference was typically a third of that, so a ranking of metals is the calculation's, and may not hold in real contacts. The 25 electron barriers that were calculated at 0.6 eV or less, with 1.5 eV or more for holes, were 0.5 eV too low on average. About a fifth of the library was added after this comparison: most of its magnets, ordered alloys and semimetals, every crystal of over 24 atoms, and those with Pr, Nd or a noble gas. Eleven electron barriers with those metals, seven of them Cr's, were then 0.77 eV off, or 0.43 without Cr on BN, which was 2.2 eV too low. Three more were stopped unfinished.", "properties": {"electron barrier": {"bar": "missed, with an error in a change of substrate of 0.63 eV, against a bar of 0.40 and 1.31 for predicting no change", "least_change_taken_as_resolved": "0.65 eV"}, "hole barrier": {"bar": "missed, with an error in a change of substrate of 0.80 eV, against a bar of 0.40 and 1.71 for predicting no change", "least_change_taken_as_resolved": "0.8 eV"}}, "failed": {"a barrier's change between two metals on one substrate": "an error of 0.44 eV, against a bar of 0.40 and 0.38 for predicting no change", "work of separation": "an error in a change of 1.04 J/m², against a bar of 0.45 and 0.54 for predicting no change"}}, "known_limit": "Against measurements of liquid metals on crystals with a gap, this method's works of separation did worse than predicting no change. They are those of ideal, clean faces, and can be many times the measured ones, above all on diamond, SiC and nitrides. Our DFT code often warns that a k-mesh, which is shifted off Γ, lacks the crystal's symmetry. For 107 bulk crystals with that warning, the HSE06 gaps were within 0.1 eV of VASP's. Its effect on the slabs is untested.", "warnings": ["Spin–orbit coupling may close or invert As₂Te₃'s gap, which these edges don't allow for, so they may be out by a few tenths of an eV.", "Nothing tests how far the two crystals would react in time, or whether this interface could be grown. Other faces, endings or oxygen contents can give very different values."], "caution": "Some of these results are doubtful; see the notes after them.", "substrate": {"formula": "As2Te3", "space_group": "C2/m", "lattice_lengths_A": [14.653, 4.022, 10.022], "face": "(100)", "cells_in_the_ending": 1, "outer_planes_before_relaxing": "Te, AsTe at 1.3 Å, AsTe at 2.6 Å", "on_the_relaxed_bare_face": "each element's outermost atom lies at a depth of 0.0 Å for Te and 1.2 Å for As", "hse06_gap_eV": 0.67, "r2scan_rvv10_gap_without_spin_orbit_coupling_eV": 0.57, "spin_orbit_coupling_included": true, "bare_ionisation_energy_eV": 4.88, "bare_electron_affinity_eV": 4.22}, "film": {"formula": "Pt", "space_group": "Fm-3m", "lattice_lengths_A": [3.935, 3.935, 3.935], "face": "(111)", "cells_in_the_ending": 1, "outer_planes_before_relaxing": "Pt, Pt at 2.3 Å", "note": "The lattice lengths are the unstrained crystal's, and the bare levels the strained film's.", "bare_work_function_eV": 5.83}, "fit": "12 cells of Pt(111) on 2 of As₂Te₃(100), with [01-1] along [010], in 80.6 Å² and 152 atoms; the film is strained by +4.0% and −3.6% in the plane and −0.2% along its normal", "values": {"electron_barrier_eV": 0.29, "hole_barrier_eV": 0.37, "work_of_separation_J_per_m2": 2.03, "shortest_distance_across_A": 2.37, "interface_dipole_eV": 1.32}, "standard_errors": {}, "definitions": {"electron_barrier_eV": "The substrate's conduction edge less the Fermi level.", "hole_barrier_eV": "The Fermi level less the substrate's valence edge.", "work_of_separation_J_per_m2": "The energy to part the interface into two relaxed slabs, with the film still strained.", "shortest_distance_across_A": "The shortest distance between an atom of the substrate and one of the film.", "interface_dipole_eV": "How far joining raises the film's levels against the substrate's, from where a common vacuum level puts them."}, "search": ["the learned potential PET-MAD, with D3's dispersion, relaxed 32 placings, and has a work of separation of 2.09 J/m² for this one", "As₂Te₃ ends, before relaxing and in one cell of its face, in Te, AsTe at 1.3 Å, AsTe at 2.6 Å"], "other_endings": [], "bonding": "shortest distance across 2.37 Å (Pt–As, the film's atom first); contacts within 1.17 times their covalent radii and 0.7 Å of both atoms' shortest: Pt–As 7.4 per nm² at 2.37–2.50 Å, Pt–Te 12.4 per nm² at 2.53–2.72 Å", "structure": {"cell_A": [[8.043, 0.0, 0.0], [0.0, 10.022, 0.0], [0.0, 0.0, 56.0]], "symbols": "Te As Te As Te Te As Te As Te Te As Te As Te Te As Te As Te Te As Te As Te Te As Te As Te Te As Te As Te Te As Te As Te Te As Te As Te Te As Te As Te Te As Te As Te Te As Te As Te Te As Te As Te Te As Te As Te Te As Te As Te Te As Te As Te Pt Pt Pt Pt Pt Pt Pt Pt Pt Pt Pt Pt Pt Pt Pt Pt Pt Pt Pt Pt Pt Pt Pt Pt Pt Pt Pt Pt Pt Pt Pt Pt Pt Pt Pt Pt Pt Pt Pt Pt Pt Pt Pt Pt Pt Pt Pt Pt Pt Pt Pt Pt Pt Pt Pt Pt Pt Pt Pt Pt Pt Pt Pt Pt Pt Pt Pt Pt Pt Pt Pt Pt", "substrate_atoms": 80, "positions_from_the_learned_potential_A": [[2.01, 5.13, 7.39], [8.04, 6.5, 8.59], [4.01, 1.83, 8.8], [2.0, 3.48, 9.93], [2.0, 8.78, 10.24], [4.02, 5.36, 10.95], [8.03, 0.61, 11.27], [2.0, 2.27, 12.38], [2.01, 7.55, 12.56], [0.0, 8.96, 13.77], [4.02, 4.61, 14.76], [2.01, 6.02, 15.97], [2.01, 1.3, 16.14], [4.02, 2.95, 17.25], [4.02, 8.18, 17.52], [2.01, 4.8, 18.31], [2.01, 0.01, 18.58], [4.02, 1.66, 19.69], [4.02, 6.96, 19.86], [2.01, 8.37, 21.07], [2.01, 4.02, 22.06], [0.0, 5.43, 23.27], [4.02, 0.71, 23.44], [2.01, 2.36, 24.55], [2.01, 7.59, 24.82], [4.02, 4.21, 25.61], [0.0, 9.44, 25.88], [2.01, 1.07, 26.99], [2.01, 6.37, 27.17], [0.0, 7.78, 28.37], [4.02, 3.43, 29.36], [2.1, 5.55, 31.12], [2.04, 0.36, 30.56], [3.98, 2.06, 31.62], [4.09, 7.02, 32.19], [2.03, 3.74, 33.0], [2.17, 8.9, 32.75], [3.8, 1.03, 35.12], [4.04, 4.5, 35.49], [2.43, 7.24, 35.34], [6.03, 5.13, 7.39], [4.02, 6.5, 8.59], [8.03, 1.83, 8.8], [6.02, 3.48, 9.93], [6.03, 8.78, 10.24], [8.04, 5.36, 10.95], [4.01, 0.61, 11.27], [6.03, 2.27, 12.38], [6.03, 7.55, 12.56], [4.02, 8.96, 13.77], [8.04, 4.61, 14.76], [6.03, 6.02, 15.97], [6.03, 1.3, 16.14], [8.04, 2.95, 17.25], [8.04, 8.18, 17.52], [6.03, 4.8, 18.31], [6.03, 0.01, 18.58], [8.04, 1.66, 19.69], [8.04, 6.96, 19.86], [6.03, 8.37, 21.07], [6.03, 4.02, 22.06], [4.02, 5.43, 23.27], [8.04, 0.71, 23.44], [6.03, 2.36, 24.55], [6.03, 7.59, 24.82], [8.04, 4.21, 25.61], [4.02, 9.44, 25.88], [6.03, 1.07, 26.99], [6.03, 6.37, 27.17], [4.02, 7.78, 28.37], [8.04, 3.43, 29.36], [6.04, 4.93, 30.2], [6.05, 0.16, 31.05], [8.04, 2.15, 31.74], [0.23, 7.16, 32.26], [6.11, 3.99, 32.69], [5.79, 9.51, 33.59], [7.99, 0.57, 34.53], [7.88, 3.64, 35.49], [6.57, 6.73, 35.27], [3.85, 4.78, 48.61], [3.84, 6.44, 46.33], [3.84, 3.08, 44.09], [3.84, 4.71, 41.83], [3.85, 6.34, 39.58], [5.23, 5.61, 37.26], [3.85, 9.79, 48.61], [3.84, 1.43, 46.33], [3.84, 8.09, 44.09], [3.84, 9.72, 41.86], [3.83, 1.37, 39.6], [5.19, 0.49, 37.24], [2.51, 2.27, 48.61], [2.5, 3.93, 46.33], [2.5, 0.57, 44.09], [2.49, 2.21, 41.84], [2.51, 3.84, 39.53], [3.82, 2.83, 37.16], [1.17, 4.78, 48.61], [1.16, 6.44, 46.33], [1.16, 3.08, 44.09], [1.16, 4.71, 41.82], [1.17, 6.31, 39.54], [2.51, 5.34, 37.17], [2.51, 7.28, 48.61], [2.5, 8.94, 46.33], [2.5, 5.58, 44.09], [2.5, 7.2, 41.85], [2.49, 8.85, 39.64], [3.87, 8.05, 37.31], [1.17, 9.79, 48.61], [1.16, 1.43, 46.33], [1.16, 8.09, 44.09], [1.15, 9.72, 41.86], [1.14, 1.32, 39.56], [2.46, 0.39, 37.31], [7.87, 2.27, 48.61], [7.87, 3.93, 46.33], [7.86, 0.57, 44.09], [7.86, 2.21, 41.83], [7.86, 3.86, 39.56], [1.18, 2.88, 37.27], [6.53, 4.78, 48.61], [6.53, 6.44, 46.33], [6.52, 3.08, 44.09], [6.52, 4.72, 41.83], [6.55, 6.36, 39.59], [7.92, 5.49, 37.14], [7.87, 7.28, 48.61], [7.87, 8.94, 46.33], [7.86, 5.58, 44.09], [7.87, 7.22, 41.86], [7.85, 8.87, 39.6], [1.11, 8.05, 37.37], [6.53, 9.79, 48.61], [6.53, 1.43, 46.33], [6.52, 8.09, 44.09], [6.52, 9.74, 41.86], [6.51, 1.34, 39.54], [7.85, 0.53, 37.13], [5.19, 2.27, 48.61], [5.19, 3.93, 46.33], [5.18, 0.57, 44.09], [5.18, 2.22, 41.83], [5.17, 3.87, 39.53], [6.47, 2.98, 37.27], [5.19, 7.28, 48.61], [5.19, 8.94, 46.33], [5.18, 5.58, 44.09], [5.19, 7.23, 41.85], [5.17, 8.88, 39.58], [6.53, 8.19, 37.32]], "relaxed_positions_A": [[2.01, 5.13, 7.39], [8.04, 6.5, 8.59], [4.01, 1.83, 8.8], [2.0, 3.48, 9.93], [2.0, 8.78, 10.24], [4.02, 5.36, 10.95], [8.03, 0.61, 11.27], [2.0, 2.27, 12.38], [2.01, 7.55, 12.56], [0.0, 8.96, 13.77], [4.02, 4.61, 14.76], [2.01, 6.02, 15.97], [2.01, 1.3, 16.14], [4.02, 2.95, 17.25], [4.02, 8.18, 17.52], [2.01, 4.8, 18.31], [2.01, 0.01, 18.58], [4.02, 1.66, 19.69], [4.02, 6.96, 19.86], [2.01, 8.37, 21.07], [2.01, 4.02, 22.06], [0.0, 5.43, 23.27], [4.02, 0.71, 23.44], [2.01, 2.36, 24.55], [2.01, 7.59, 24.82], [4.02, 4.21, 25.61], [0.0, 9.44, 25.88], [2.01, 1.07, 26.99], [2.01, 6.37, 27.17], [0.0, 7.78, 28.37], [4.02, 3.43, 29.36], [2.11, 5.54, 31.13], [2.07, 0.34, 30.47], [3.97, 2.02, 31.57], [4.1, 6.99, 32.2], [2.03, 3.71, 33.0], [2.22, 8.91, 32.72], [3.86, 1.04, 35.08], [4.0, 4.5, 35.48], [2.41, 7.23, 35.4], [6.03, 5.13, 7.39], [4.02, 6.5, 8.59], [8.03, 1.83, 8.8], [6.02, 3.48, 9.93], [6.03, 8.78, 10.24], [8.04, 5.36, 10.95], [4.01, 0.61, 11.27], [6.03, 2.27, 12.38], [6.03, 7.55, 12.56], [4.02, 8.96, 13.77], [8.04, 4.61, 14.76], [6.03, 6.02, 15.97], [6.03, 1.3, 16.14], [8.04, 2.95, 17.25], [8.04, 8.18, 17.52], [6.03, 4.8, 18.31], [6.03, 0.01, 18.58], [8.04, 1.66, 19.69], [8.04, 6.96, 19.86], [6.03, 8.37, 21.07], [6.03, 4.02, 22.06], [4.02, 5.43, 23.27], [8.04, 0.71, 23.44], [6.03, 2.36, 24.55], [6.03, 7.59, 24.82], [8.04, 4.21, 25.61], [4.02, 9.44, 25.88], [6.03, 1.07, 26.99], [6.03, 6.37, 27.17], [4.02, 7.78, 28.37], [8.04, 3.43, 29.36], [6.04, 4.94, 30.19], [6.05, 0.13, 31.1], [8.03, 2.18, 31.71], [0.28, 7.19, 32.29], [6.12, 4.0, 32.65], [5.88, 9.56, 33.67], [8.11, 0.59, 34.57], [7.88, 3.61, 35.46], [6.51, 6.74, 35.27], [3.85, 4.85, 48.6], [3.84, 6.51, 46.32], [3.84, 3.15, 44.08], [3.84, 4.73, 41.84], [3.84, 6.32, 39.61], [5.2, 5.6, 37.29], [3.85, 9.86, 48.6], [3.84, 1.5, 46.32], [3.84, 8.16, 44.08], [3.84, 9.77, 41.86], [3.84, 1.37, 39.6], [5.2, 0.48, 37.25], [2.5, 2.34, 48.6], [2.5, 4.0, 46.32], [2.5, 0.64, 44.08], [2.49, 2.25, 41.84], [2.51, 3.82, 39.54], [3.84, 2.81, 37.15], [1.16, 4.85, 48.6], [1.16, 6.51, 46.32], [1.16, 3.15, 44.08], [1.16, 4.73, 41.82], [1.17, 6.29, 39.56], [2.49, 5.32, 37.21], [2.5, 7.35, 48.6], [2.5, 9.01, 46.32], [2.5, 5.65, 44.08], [2.49, 7.22, 41.85], [2.5, 8.85, 39.67], [3.86, 8.05, 37.36], [1.16, 9.86, 48.6], [1.16, 1.5, 46.32], [1.16, 8.16, 44.08], [1.15, 9.76, 41.87], [1.15, 1.31, 39.57], [2.47, 0.4, 37.3], [7.87, 2.34, 48.6], [7.86, 4.0, 46.32], [7.86, 0.64, 44.08], [7.86, 2.25, 41.82], [7.86, 3.86, 39.56], [1.16, 2.85, 37.28], [6.53, 4.85, 48.6], [6.52, 6.51, 46.32], [6.52, 3.15, 44.08], [6.52, 4.76, 41.83], [6.54, 6.38, 39.59], [7.89, 5.47, 37.14], [7.87, 7.35, 48.6], [7.86, 9.01, 46.32], [7.86, 5.65, 44.08], [7.87, 7.25, 41.85], [7.86, 8.88, 39.63], [1.1, 8.05, 37.42], [6.53, 9.86, 48.6], [6.52, 1.5, 46.32], [6.52, 8.16, 44.08], [6.52, 9.78, 41.85], [6.52, 1.35, 39.54], [7.85, 0.51, 37.14], [5.19, 2.34, 48.6], [5.18, 4.0, 46.32], [5.18, 0.64, 44.08], [5.18, 2.26, 41.83], [5.17, 3.87, 39.54], [6.48, 2.99, 37.29], [5.19, 7.35, 48.6], [5.18, 9.01, 46.32], [5.18, 5.65, 44.08], [5.18, 7.26, 41.85], [5.16, 8.89, 39.61], [6.53, 8.16, 37.37]], "largest_force_eV_per_A": 0.018}, "notes_on_the_results": {"warnings": ["The joined cell has rearranged, moving an atom of As in As₂Te₃ by 2.4 Å, and another search could end elsewhere."]}, "run_times": ["structure search with the learned potential PET-MAD and D3 (152 atoms): 294 s on 16 vCPUs (Intel Xeon).", "r²SCAN+rVV10 potentials and edges of a bulk crystal in our DFT code (10 atoms): 6 s on 16 vCPUs (AMD EPYC).", "HSE06 band edges of a bulk crystal in our DFT code (10 atoms): 19 s on 16 vCPUs (AMD EPYC).", "r²SCAN+rVV10 relaxation of a slab in our DFT code, 3 runs (72 to 152 atoms): 88 to 591 s each on 16 vCPUs (AMD EPYC).", "r²SCAN+rVV10 single point of a slab in our DFT code, 3 runs (72 to 152 atoms): 112 to 709 s each on 16 vCPUs (AMD EPYC)."]}